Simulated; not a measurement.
{"title": "C (adatom) + Si (top layer) → C (top layer) + Si (adatom), on Si(001)-2×1, strained by +1.5% in its plane", "sort": "incorporation of an adatom", "process": "epitaxy on Si from the vapour, or its doping, pretreatment or contamination", "equation": "C (adatom) + Si (top layer) → C (top layer) + Si (adatom)", "surface": "Si(001)-2×1, strained by +1.5% in its plane: rows of dimers, eight to a cell. It is clean.", "series": [{"series": "incorporation of an adatom, as the strain changes (dopant: C; crystal: Si; face: (001)-2×1; cover: none)", "what_changes": "the strain", "here": "strained by +1.5% in its plane"}, {"series": "incorporation of an adatom, as the dopant changes (crystal: Si; face: (001)-2×1; cover: none; strain: strained by +1.5% in its plane)", "what_changes": "the dopant", "here": "C"}], "method": {"slab": "The slab has 7 atomic layers, and was built, before its strain, at the bulk's r²SCAN+rVV10 lattice constants. Its lowest two layers are held, as is the underside's ending of H. The top's reconstruction and cover were chosen, and weren't tested against others. For this record DFT relaxed all but the 64 held atoms of the slab's 145 (Si₁₁₂CH₃₂), in a periodic cell of 15.61 by 15.61 Å at 90° (2.44 nm²) that is 22.5 Å high.", "dft": "Plane-wave PAW DFT in our DFT code, with a cutoff of 510 eV (around which the plane waves fade out), the single k-point (0.25, 0.25), Gaussian smearing of 0.02 eV and a dipole correction. Structures were converged on r²SCAN+rVV10's own forces, to 0.03 eV/Å unless a doubt says otherwise, by our optimiser, in which a learned potential only chooses the next point. Each energy is then a single point with a search for lower electronic states, magnetic ones included. The values in HSE06-D3(BJ), rev-vdW-DF2 and RPBE are such single points on r²SCAN+rVV10's structures, and not those methods' own minima or saddles. RPBE has no dispersion term, so can put a state that dispersion binds, as it does a large adsorbed molecule, far too high.", "search": "Where a state's sites or forms were searched, that was done with the potential PET-MAD (PET-MAD-S 1.6, learned from r²SCAN without spin), with D3(BJ) added. DFT relaxed the lowest few, and its lowest is given, passing over any that were seen to have split or swapped atoms. A lower form may exist."}, "known_errors": ["This sort of energy hasn't been checked against measurements.", "On our structures, mostly of non-metals, VASP's single points repeated 133 of r²SCAN+rVV10's barriers to 0.008 eV on average (1% of their mean size), and 159 reaction energies to 0.012 eV (1%). A finer k-mesh moved such values by under 0.01 eV on average (under 1%), and by 0.17 eV at most.", "Energies are electronic ones, extrapolated to no smearing, with no zero-point, thermal or entropy terms and no spin–orbit coupling. They hold for this slab and coverage, and the slab's size wasn't varied for this case."], "doubts": ["Some of these results are doubtful; see the notes after them."], "values": [{"quantity": "incorporation energy", "definition": "The change in energy as an adatom of C and one Si atom of the top layer swap roles, which is negative where that is favoured. Each adatom is in the lowest place that was found near the site, other than those in which it enters the lattice, which can be lower. No path between the two was calculated.", "eV": {"HSE06-D3(BJ)": -0.74, "rev-vdW-DF2": -0.57, "RPBE": -0.57}}], "notes": ["HSE06-D3(BJ)'s values are less sure, since the program warned of the state “C as an adatom” and the state “C in the top layer, and the Si atom that it displaced as an adatom nearby” (dispersion reference change)."], "states": {"about": "All of these are r²SCAN+rVV10's, unless a key names another method. An atom's number is its place in the cell, and a bonded neighbour is any atom within about 1.3 times the sum of the covalent radii, which at a saddle can be a mere contact. Bader's charges are left out where their basins were doubtful, and on a slab with covalent bonds between like atoms, where their signs can mislead. Löwdin's are on another scale, and are too positive by the electrons that their orbitals miss, as their mean shows. Atoms' moments are Hirshfeld's. A slab's gap and edges are those of the whole thin slab at its k-points, surface states and underside included, so they aren't the material's own. Those points omit Γ, so they can overstate even the slab's gap, and serve only to compare states. The dipole is the whole cell's, and is positive where its positive end is on top.", "each": [{"state": "C as an adatom", "formula": "Si₁₁₂CH₃₂", "forms_relaxed_by_dft": 3, "bonded_neighbours_Å": {"C145": "Si11 1.80, Si15 1.81, Si27 1.86", "Si11": "C145 1.80, Si12 2.41, Si27 2.48, Si23 2.50"}, "loewdin_charges_e": {"C145": -0.82, "Si11": 0.47, "mean of all atoms": 0.04}, "gap_eV": {"r²SCAN+rVV10": 0.33, "HSE06-D3(BJ)": 0.65}, "band_edges_from_the_vacuum_eV": {"r²SCAN+rVV10": {"highest_filled": -5.15, "lowest_empty": -4.82}, "HSE06-D3(BJ)": {"highest_filled": -5.29, "lowest_empty": -4.63}}, "dipole_e_Å": -0.3, "positions_Å": "Si11 8.85 8.09 14.94; Si12 11.23 7.81 15.23; Si15 8.69 11.40 14.96; Si23 7.93 6.05 13.82; Si27 7.83 9.74 13.39; C145 8.10 9.71 15.23"}, {"state": "C in the top layer, and the Si atom that it displaced as an adatom nearby", "formula": "Si₁₁₂CH₃₂", "forms_relaxed_by_dft": 8, "bonded_neighbours_Å": {"Si145": "Si16 2.37, Si4 2.38, Si32 2.41", "C11": "Si12 1.80, Si27 1.89, Si23 1.89"}, "loewdin_charges_e": {"Si145": -0.01, "C11": -0.82, "mean of all atoms": 0.04}, "moments_muB": {"cell": 0.0, "Si15": -0.55, "Si3": 0.53, "Si8": 0.43, "Si7": -0.41}, "gap_eV": {"r²SCAN+rVV10": 0.43, "HSE06-D3(BJ)": 0.77}, "band_edges_from_the_vacuum_eV": {"r²SCAN+rVV10": {"highest_filled": -5.1, "lowest_empty": -4.67}, "HSE06-D3(BJ)": {"highest_filled": -5.23, "lowest_empty": -4.46}}, "dipole_e_Å": -0.16, "positions_Å": "Si4 10.85 15.42 14.92; C11 8.68 7.82 14.23; Si12 10.48 7.85 14.36; Si16 10.81 11.88 14.91; Si23 8.02 6.14 13.67; Si27 7.98 9.49 13.68; Si32 11.66 13.65 13.47; Si145 12.11 13.62 15.84"}]}, "notes_on_the_results": {"doubts": ["In at least one state a bare dimer is flat, with opposed spins, where the clean face's are buckled. "]}, "run_times": ["relaxations with the learned potential PET-MAD and D3(BJ), 2 runs (145 atoms): 324 to 519 s each on 8 vCPUs (AMD EPYC).", "r²SCAN+rVV10 relaxation in our DFT code, with the learned potential PET-MAD choosing the steps, 13 runs (145 atoms): 60 to 557 s each on 16 vCPUs (AMD EPYC).", "r²SCAN+rVV10 single point in our DFT code, with a search for lower electronic states, 13 runs (145 atoms): 132 to 421 s each on 16 vCPUs (AMD EPYC).", "rev-vdW-DF2 single point in our DFT code, with a search for lower electronic states, 2 runs (145 atoms): 119 to 176 s each on 16 vCPUs (AMD EPYC).", "RPBE single point in our DFT code, with a search for lower electronic states, 2 runs (145 atoms): 74 to 225 s each on 16 vCPUs (AMD EPYC).", "HSE06-D3(BJ) single point in our DFT code, with a search for lower electronic states, 2 runs (145 atoms): 20 to 33 s each on one H200."]}